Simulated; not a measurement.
{"series": "Adsorption of GaMe3 on bare oxides", "what_changes": "the oxide", "about": "These values are gathered from the members' own records, and the series may have further members that aren't given here. A pair of members is compared in the methods that have both. The methods disagree on it if two put it in opposite orders, each by more than any stated margin, and it's otherwise too close to tell if one is within that margin. Signs are counted likewise. A percentage is null where the mean size is within the margin. Agreement between methods doesn't show that they're right.", "quantities": [{"quantity": "adsorption energy, in eV", "methods_and_checks": ["Plane-wave PAW DFT, with one adsorbate in a periodic slab's cell. A learned potential proposed the poses, r²SCAN+rVV10 relaxed the best, and the other functionals took its lowest structure, which they relaxed again on metals and left as it was elsewhere, so another form may be lower in them. Each value is for the lowest structure found in which the adsorbate stays whole, counted from the clean slab and the free adsorbate, and is negative for binding. A member that reacted in every start, or in effect in its lowest structure, is missing. Reactions weren't searched for and no barrier was calculated, so a member with no remark on a lower product may be only metastable too. Members can also differ in their cell, as each one's coverage shows, and unlike surfaces in their slab's thickness and in how fully they're ended."], "members": [{"member": "bare MgO(100)", "note": "0.7 per nm²; Ga bonded to the surface's O at 2.04 Å; its class is unchecked against measurements", "r²SCAN+rVV10": -1.41, "rev-vdW-DF2": -1.05, "RPBE-D3": -1.38, "HSE06-D3": -1.64, "ωB97M-V": -1.38}, {"member": "bare α-Al₂O₃(0001)", "note": "0.7 per nm²; Ga bonded to the surface's O at 2.00 Å; the search also met a lower product of a reaction, at -3.02 eV in r²SCAN+rVV10; its class is unchecked against measurements", "r²SCAN+rVV10": -1.8, "rev-vdW-DF2": -1.49, "RPBE-D3": -1.41, "HSE06-D3": -1.85, "ωB97M-V": -1.76}, {"member": "bare α-quartz SiO₂(0001), closed by siloxane bridges", "note": "0.7 per nm²; no bond to the surface; its class is unchecked against measurements", "r²SCAN+rVV10": -0.49, "rev-vdW-DF2": -0.41, "RPBE-D3": -0.44, "HSE06-D3": -0.56, "ωB97M-V": -0.53}, {"member": "bare anatase TiO₂(101)", "note": "0.9 per nm²; Ga bonded to the surface's O at 2.13 Å; its class is unchecked against measurements", "r²SCAN+rVV10": -1.13, "rev-vdW-DF2": -0.85, "RPBE-D3": -1.0, "HSE06-D3": -1.21, "ωB97M-V": -1.11}, {"member": "bare NiO(100)", "note": "0.7 per nm²; Ga bonded to the surface's O at 2.02 Å; its class is unchecked against measurements", "r²SCAN+rVV10": -1.64, "rev-vdW-DF2": -1.22, "RPBE-D3": -1.28, "HSE06-D3": -1.56}, {"member": "bare Cu₂O(111)", "note": "0.8 per nm²; C bonded to the surface's Cu at 1.93 Å, with 1 Ga–C bond much stretched; counted from another form of the clean slab, 0.11 eV below its first in r²SCAN+rVV10; the search also met a lower product of a reaction, at -2.36 eV in r²SCAN+rVV10; its class is unchecked against measurements; its own record has a doubt", "r²SCAN+rVV10": -1.82, "rev-vdW-DF2": -1.47, "RPBE-D3": -1.78, "HSE06-D3": -1.95, "ωB97M-V": -1.88}, {"member": "bare wurtzite ZnO(10-10)", "note": "0.7 per nm²; Ga bonded to the surface's O at 1.94 Å, with 1 Ga–C bond much stretched; its class is unchecked against measurements; its own record has a doubt", "r²SCAN+rVV10": -1.77, "rev-vdW-DF2": -1.48, "RPBE-D3": -1.64, "HSE06-D3": -1.82, "ωB97M-V": -1.75}, {"member": "bare β-Ga₂O₃(010)", "note": "0.7 per nm²; Ga bonded to the surface's O at 2.04 Å; counted from a metastable form of the clean slab; the search also met a lower product of a reaction, at -3.57 eV in r²SCAN+rVV10; its class is unchecked against measurements", "r²SCAN+rVV10": -1.53, "rev-vdW-DF2": -1.12, "RPBE-D3": -0.87, "HSE06-D3": -1.46, "ωB97M-V": -1.48}, {"member": "bare bixbyite Y₂O₃(111)", "note": "0.5 per nm²; Ga bonded to the surface's O at 1.94 Å; its class is unchecked against measurements", "r²SCAN+rVV10": -2.19, "rev-vdW-DF2": -1.82, "RPBE-D3": -1.71, "HSE06-D3": -2.32, "ωB97M-V": -2.19}, {"member": "bare monoclinic ZrO₂(-111)", "note": "0.8 per nm²; Ga bonded to the surface's O at 2.01 Å; its class is unchecked against measurements", "r²SCAN+rVV10": -1.57, "rev-vdW-DF2": -1.18, "RPBE-D3": -1.09, "HSE06-D3": -1.72, "ωB97M-V": -1.58}, {"member": "bare α-MoO₃(010)", "note": "0.8 per nm²; Ga bonded to the surface's O at 2.20 Å; the search also met a lower product of a reaction, at -2.10 eV in r²SCAN+rVV10; that product may have a partly filled band, so its energy may depend more than usual on the coverage; its class is unchecked against measurements; its own record has a doubt", "r²SCAN+rVV10": -0.56, "rev-vdW-DF2": -0.43, "RPBE-D3": -0.38, "HSE06-D3": -0.45}, {"member": "bare bixbyite In₂O₃(111)", "note": "0.6 per nm²; Ga bonded to the surface's O at 2.02 Å; the search also met a lower product of a reaction, at -2.08 eV in r²SCAN+rVV10; that product may have a partly filled band, so its energy may depend more than usual on the coverage; its class is unchecked against measurements; its own record has a doubt", "r²SCAN+rVV10": -1.63, "rev-vdW-DF2": -1.19, "RPBE-D3": -0.98, "HSE06-D3": -1.65, "ωB97M-V": -1.62}, {"member": "bare rutile SnO₂(110)", "note": "0.8 per nm²; C partly bonded to the surface's Sn at 2.77 Å; the search also met a lower product of a reaction, at -3.10 eV in r²SCAN+rVV10; that product may have a partly filled band, so its energy may depend more than usual on the coverage; its class is unchecked against measurements; its own record has a doubt", "r²SCAN+rVV10": -1.25, "rev-vdW-DF2": -0.95, "RPBE-D3": -0.86, "HSE06-D3": -1.3, "ωB97M-V": -1.28}, {"member": "bare hexagonal La₂O₃(0001)", "note": "0.8 per nm²; Ga bonded to the surface's O at 1.97 Å; its class is unchecked against measurements", "r²SCAN+rVV10": -1.85, "rev-vdW-DF2": -1.47, "RPBE-D3": -1.27, "HSE06-D3": -2.07, "ωB97M-V": -1.85}, {"member": "bare monoclinic HfO₂(-111)", "note": "0.8 per nm²; Ga bonded to the surface's O at 1.94 Å; its class is unchecked against measurements", "r²SCAN+rVV10": -1.6, "rev-vdW-DF2": -1.21, "RPBE-D3": -1.09, "HSE06-D3": -1.68, "ωB97M-V": -1.62}, {"member": "bare monoclinic WO₃(001)", "note": "0.9 per nm²; Ga bonded to the surface's O at 2.19 Å; the search also met a lower product of a reaction, at -1.79 eV in r²SCAN+rVV10; that product may have a partly filled band, so its energy may depend more than usual on the coverage; its class is unchecked against measurements; its own record has a doubt", "r²SCAN+rVV10": -0.91, "rev-vdW-DF2": -0.68, "RPBE-D3": -0.61, "HSE06-D3": -0.82, "ωB97M-V": -0.8}], "agreement": {"margin": 0.05, "all methods": {"on_each_member's_sign": {"agree": 16, "disagree": 0}, "on_each_pair's_order": {"agree": 93, "disagree": 17, "too_close_to_tell": 10}}, "rev-vdW-DF2 against r²SCAN+rVV10": {"on_each_member's_sign": {"agree": 16, "disagree": 0}, "on_each_pair's_order": {"agree": 106, "disagree": 0, "too_close_to_tell": 14}, "mean_difference": 0.321, "mean_absolute_difference_as_percent_of_the_mean_size": 22.2, "mean_absolute_difference_in_changes_between_members_as_percent_of_their_mean_size": 21.2}, "RPBE-D3 against r²SCAN+rVV10": {"on_each_member's_sign": {"agree": 16, "disagree": 0}, "on_each_pair's_order": {"agree": 94, "disagree": 12, "too_close_to_tell": 14}, "mean_difference": 0.335, "mean_absolute_difference_as_percent_of_the_mean_size": 23.2, "mean_absolute_difference_in_changes_between_members_as_percent_of_their_mean_size": 48.7}, "HSE06-D3 against r²SCAN+rVV10": {"on_each_member's_sign": {"agree": 16, "disagree": 0}, "on_each_pair's_order": {"agree": 103, "disagree": 5, "too_close_to_tell": 12}, "mean_difference": -0.0569, "mean_absolute_difference_as_percent_of_the_mean_size": 7.0, "mean_absolute_difference_in_changes_between_members_as_percent_of_their_mean_size": 22.8}, "ωB97M-V against r²SCAN+rVV10": {"on_each_member's_sign": {"agree": 14, "disagree": 0}, "on_each_pair's_order": {"agree": 82, "disagree": 0, "too_close_to_tell": 9}, "mean_difference": 0.00857, "mean_absolute_difference_as_percent_of_the_mean_size": 2.1, "mean_absolute_difference_in_changes_between_members_as_percent_of_their_mean_size": 9.9}}}]}